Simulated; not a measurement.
{"formula": "Pt3Al5Si", "space_group": "C2/c", "property": "plasma frequency and Fermi velocity", "method": {"name": "r²SCAN", "program": "The DFT code and BoltzTraP2 26.3.1", "known_error": "In our tests on 28 metals, its plasma frequencies missed the measured ones by 13% in the median and were mostly too high, most of all in the magnets Fe and FeSn, at 1.7 and 2.6 times the measured."}, "notes": ["BoltzTraP2 interpolated the bands from 12178 irreducible k-points. The sums over the Fermi surface are at 300 K, without spin–orbit coupling. The plasma frequency is Drude's, unscreened. All electrons are taken to have one mean free path λ, which isn't calculated. Correlations that make electrons heavier are left out."], "structure": {"cell": {"a": 13.103, "b": 5.884, "c": 8.29, "beta": 108.54}, "sites": [["Pt", "4a", 0, 0, 0], ["Pt", "8f", 0.1618, 0.4939, 0.3309], ["Al", "4e", 0, 0.753, 0.25], ["Al", "8f", 0.1672, 0.25, 0.5843], ["Al", "8f", 0.1689, 0.2463, 0.0836], ["Si", "4e", 0, 0.2387, 0.25]], "relaxed_in": "r²SCAN", "starting_structure": "a guess, made by putting other elements into another crystal's structure, and relaxing or resizing it with learned potentials"}, "values": {"plasma_frequency_eV": 5.72, "rms_fermi_velocity_1e5_m_per_s": 7.87, "resistivity_times_mean_free_path_1e-16_ohm_m2": 12.8, "lowest_plasma_frequency_eV": 5.53, "highest_plasma_frequency_eV": 5.9, "resistivity_times_mean_free_path_along_best_axis_1e-16_ohm_m2": 12.2, "resistivity_times_mean_free_path_along_worst_axis_1e-16_ohm_m2": 14.0}, "ground_state": {"method": "r²SCAN", "program": "dft", "energy_above_hull_meV_per_atom": 10, "magnetic_order": "none"}, "notes_on_the_results": {"notes": ["The plasma frequency is 5.90 eV at 20° from the normal to the ab plane, 5.73 along b and 5.53 at 20° from a, with a root mean square of 5.72. On their own k-mesh, these sums have 0.34 states per eV and atom at the Fermi level.", "The resistivity times λ is 12.2 × 10⁻¹⁶ Ω m² along b, 12.4 at 14° from the normal to the ab plane and 14.0 at 14° from a, with a harmonic mean of 12.8."]}, "run_times": {"this_property": ["r²SCAN single point with band energies, 29 runs (18 atoms, 180 k-points): from 11 s (bands at 72 k-points) to 47 s (bands at 869 k-points) on 16 vCPUs (AMD EPYC), summing to 17 min.", "BoltzTraP2, band interpolation and Boltzmann transport, 4 runs (18 atoms): from 6 s (10 bands, 72 irreducible k-points) to 19 s (11 bands, 1,513 irreducible k-points) on 4 vCPUs (AMD EPYC), summing to 40 s.", "BoltzTraP2, band interpolation and Boltzmann transport, 2 runs (18 atoms, 11 bands): 63 s (4,521 irreducible k-points) and 7.5 min (12,178 irreducible k-points) on 32 vCPUs (AMD EPYC).", "Together these used 9.2 vCPU-hours."]}}